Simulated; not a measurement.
{"formula": "Ti4GaAl3", "space_group": "Pmmm", "property": "magnetic ground state among collinear orders", "method": {"name": "r²SCAN", "program": "dft", "known_error": "On metals with no moment on V to Ni or in an f shell in our tests, it told rightly whether a magnet has a net moment or is an antiferromagnet in 4 of 7, gave moments to 7 of 18 that have no magnetic order, and made weak magnets' moments several times too large. Its competing phases and elements may have used any of our builds. Put on one zero, their energies agreed within 0.13 meV per atom in nine of ten, but about one magnetic run in fifty ended in another state."}, "notes": ["The moments are spins alone, and a site's is that within a sphere whose radius is about 0.4 of its atom's shortest bond.", "A label such as Ti1 counts that element's sites, in the structure's order."], "caution": "Some of these results are doubtful; see the notes after them.", "values": {"magnetic_order": "antiferromagnetic", "kind_of_order_is_decided_in_this_method": true, "net_moment_μB_per_formula_unit": 0.0, "site_moments_μB": {"Ti1": [0.49, -0.49], "Ti2": [0.19, -0.19]}, "list_of_orders": [{"order": "the ground state's order (spins opposed in all of the Ti1–Ti1 pairs at 3.96 Å, none of the Ti1–Ti2 pairs at 3.97 Å and all of the Ti1–Ti1 pairs at 4.04 Å)", "energy_meV_per_magnetic_atom": -6.7}, {"order": "spins opposed in none of the Ti1–Ti1 pairs at 3.96 Å, all of the Ti1–Ti2 pairs at 3.97 Å and all of the Ti1–Ti1 pairs at 4.04 Å (0.2 μB on Ti)", "energy_meV_per_magnetic_atom": -2.4}, {"order": "spins opposed in all of the Ti1–Ti1 pairs at 3.96 Å, none of the Ti1–Ti2 pairs at 3.97 Å and none of the Ti1–Ti1 pairs at 4.04 Å (0.2 μB on Ti)", "energy_meV_per_magnetic_atom": -0.9}, {"order": "parallel spins (0.1 μB on Ti)", "energy_meV_per_magnetic_atom": 0}]}, "structure": {"cell": {"a": 3.959, "b": 4.049, "c": 7.939}, "sites": [["Ti", "1a", 0, 0, 0], ["Ti", "1c", 0, 0, 0.5], ["Ti", "2s", 0.5, 0, 0.248], ["Ga", "1f", 0.5, 0.5, 0], ["Al", "1h", 0.5, 0.5, 0.5], ["Al", "2r", 0, 0.5, 0.2514]], "relaxed_in": "r²SCAN", "starting_structure": "a guess, made by putting other elements into another crystal's structure, and relaxing or resizing it with learned potentials"}, "ground_state": {"method": "r²SCAN", "program": "dft", "energy_above_hull_meV_per_atom": 6}, "notes_on_the_results": {"notes": ["By their coarse meshes of k-points, the list's energies can be several meV off.", "Spins are opposed in all of the Ti1–Ti1 pairs at 3.96 Å and in all at 4.05 Å. The spins form alternating (110) layers, 2.8 Å apart. DFT often gives a metal weak moments that the real one lacks, so this one's may not be real.", "This is the lowest state found from 11 collinear starts. The list's distances and energies, per magnetic atom, are from rougher runs with fewer k-points, on the structure relaxed from parallel spins. With the two compared states relaxed and with the full k-points, this state lies 5.2 meV per magnetic atom below the state without moments. The atoms that count as magnetic here are 1/4 of the Ti."]}}